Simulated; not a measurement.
{"series": "Pairs of Li on a site of Ga with a defect on a site of Ga in β-Ga2O3, at the charge -2", "what_changes": "the partner", "about": "These values are gathered from the members' own records, and the series may have further members that aren't given here. A pair of members is compared in the methods that have both. The methods disagree on it if two put it in opposite orders, each by more than any stated margin, and it's otherwise too close to tell if one is within that margin. Signs are counted likewise. A percentage is null where the mean size is within the margin. Agreement between methods doesn't show that they're right.", "quantities": [{"quantity": "the relaxation volume with the Fermi level tied to the valence band's edge, in Å³", "methods_and_checks": ["Plane-wave PAW DFT, from supercells' stresses, with each method on its own lattice. Against measurements, and as a share of their mean size, HSE06 missed the volumes of 12 dopants in Si, Ge, GaAs and diamond by 20% on average, the pressure shifts of 16 levels in Si, Ge, GaAs and InP by 19%, and the traceless dipoles of 6 defects in Si and diamond by 26%, with every clear sign right. Most of those levels' shifts are largely the band's own. No other host was checked, and so no oxide or nitride."], "members": [{"member": "Be on a site of Ga", "HSE06": -2.5, "DD-r²SCAN": -2.6, "r²SCAN": -2.9}, {"member": "Ca on a site of Ga", "HSE06": 13.2, "DD-r²SCAN": 12.7, "r²SCAN": 12.6}, {"member": "Fe on a site of Ga", "HSE06": 5.5, "DD-r²SCAN": 5.2, "r²SCAN": 5.4}, {"member": "Zn on a site of Ga", "note": "In the search this pair lay above its separated parts at every Fermi level, so it isn't bound, and would last only while they can't move.", "HSE06": 6.7, "DD-r²SCAN": 6.1, "r²SCAN": 5.8}], "agreement": {"margin": 0.7, "all methods": {"on_each_member's_sign": {"agree": 4, "disagree": 0}, "on_each_pair's_order": {"agree": 5, "disagree": 0, "too_close_to_tell": 1}}, "DD-r²SCAN against HSE06": {"on_each_member's_sign": {"agree": 4, "disagree": 0}, "on_each_pair's_order": {"agree": 6, "disagree": 0}, "mean_difference": -0.375, "mean_absolute_difference_as_percent_of_the_mean_size": 5.4, "mean_absolute_difference_in_changes_between_members_as_percent_of_their_mean_size": 3.5}, "r²SCAN against HSE06": {"on_each_member's_sign": {"agree": 4, "disagree": 0}, "on_each_pair's_order": {"agree": 5, "disagree": 0, "too_close_to_tell": 1}, "mean_difference": -0.5, "mean_absolute_difference_as_percent_of_the_mean_size": 7.2, "mean_absolute_difference_in_changes_between_members_as_percent_of_their_mean_size": 5.4}}}]}